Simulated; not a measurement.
{"formula": "CaSi6N8", "space_group": "Imm2", "property": "band gap", "method": {"name": "HSE06, without phonons or spin–orbit coupling, but for the values that name the coupling", "program": "dft"}, "notes": ["HSE06's band edges were sought on its k-mesh, at points where the ground state's bands lie at or near their edges, and where its own levels pointed to a narrower gap. So a place that symmetry doesn't fix is usually taken from those bands, and is only rough.", "Coordinates of k are in the reciprocal axes of the conventional cell."], "values": {"band_gap_eV": 4.44, "gap_type": "indirect", "valence_top_at": "zone-boundary point k = (0.5, 0, 0.5)", "conduction_bottom_at": "zone-boundary point k = (0, 1, 0)", "least_direct_gap_eV": 4.83, "least_direct_gap_at": "near k = (0.61, 0, 0)", "band_gap_with_spin_orbit_eV": 4.44}, "structure": {"cell": {"a": 7.905, "b": 9.228, "c": 4.811}, "sites": [["Ca", "2a", 0, 0, 0], ["Si", "4d", 0, 0.3723, 0.4397], ["Si", "8e", 0.2025, 0.3386, 0.9307], ["N", "4c", 0.2112, 0, 0.3553], ["N", "4d", 0, 0.3154, 0.7854], ["N", "8e", 0.1803, 0.3016, 0.2839]], "relaxed_in": "r²SCAN", "starting_structure": "a guess, made by putting other elements into another crystal's structure, and relaxing or resizing it with learned potentials"}, "ground_state": {"method": "r²SCAN", "program": "dft", "energy_above_hull_meV_per_atom": 43, "band_gap_eV": 3.7, "magnetic_order": "none"}, "notes_on_the_results": {"notes": ["Spin–orbit coupling doesn't change the gap in r²SCAN on this structure, and so is taken not to change HSE06's."], "on_the_method": {"known_error": "In our tests on crystals other than halides to which it gave 4 to 6 eV, HSE06 missed 14 measured band gaps by 0.4 eV on average, nearly always too narrow, and 28 edges of absorption by as much, either way."}}, "run_times": {"this_property": ["HSE06 single point with band energies (15 atoms, 32 k-points, bands at 2 k-points): 19 s on 16 vCPUs (AMD EPYC).", "r²SCAN+SOC single point with band energies (15 atoms, 72 k-points, with a search for the band edges over many further k-points): 32 s on 16 vCPUs (AMD EPYC).", "Together these used 14 vCPU-minutes.", "Of these, the runs added for a study of the band edges with spin–orbit coupling (methods run: r²SCAN+SOC) used 8.5 vCPU-minutes.", "A calculation may also rest on runs that weren't added for it."]}}